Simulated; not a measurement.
{"material": "P4/mmm TaRu(110) on C2/m HgCdO₂(100)", "family": "metals on semiconductors and insulators", "design": {"substrate": "HgCdO2", "film": "TaRu", "fit": 1}, "method": "One abrupt interface between two stoichiometric slabs in vacuum, at 0 K, with the film strained to the substrate. Indices are on the axes of each space group's standard setting. Each crystal was relaxed beforehand in r²SCAN+rVV10 in VASP. The learned potential PET-MAD ranked its faces and endings, and with D3 chose the arrangement, and but for magnetic metals and some other magnets set the film's thinning and inner displacements and each slab's far face, which DFT holds as they are. r²SCAN+rVV10 in our DFT code (PAW, 480 eV, dipole correction) relaxed up to 6 Å on each side of the interface, and the same atoms of each slab alone, for up to three pairs of endings. The values are those of the pair with the highest work of separation less the cost of its two cuts, which is the potential's less what the bare slabs gain in DFT. Band edges are those of the unstrained bulk crystals in HSE06, plus any spin–orbit shift from r²SCAN in VASP, lined up by the atoms' potentials in each slab's middle, and followed to the interface along any field there.", "check_against_measurements": {"summary": "The barriers were compared with published measurements on 249 pairs, whatever face was measured and with a pair's two barriers related by its measured gap, and were 0.45 eV off for electrons and 0.53 for holes (root mean square), with the largest misses on wide gaps. Their differences between two substrates under one metal beat predicting none, though for electrons only narrowly without the gaps of over 5 eV, but those between two metals on one substrate didn't: they were 0.44 eV off against 0.38, though 70% of those measured at 0.2 eV or more had the right sign. The works were compared with those of 62 pairs, mostly from liquid drops on ceramics or glass and then raised by 28% (the median by which the solid metals' calculated surface energies exceed their liquids' measured surface tensions), and were 0.76 J/m² too high on average, most of all on nitrides, SiC and diamond, and their differences were worse than predicting none (1.04 against 0.54 J/m²). The dipole is unchecked. Where two metals' barriers were calculated to differ by 0.65 eV or more, the measured difference was typically a third of that, so a ranking of metals is the calculation's, and may not hold in real contacts. The 25 electron barriers that were calculated at 0.6 eV or less, with 1.5 eV or more for holes, were 0.5 eV too low on average. About a fifth of the library was added after this comparison: most of its magnets, ordered alloys and semimetals, every crystal of over 24 atoms, and those with Pr, Nd or a noble gas. Eleven electron barriers with those metals, seven of them Cr's, were then 0.77 eV off, or 0.43 without Cr on BN, which was 2.2 eV too low. Three more were stopped unfinished.", "properties": {"electron barrier": {"bar": "missed, with an error in a change of substrate of 0.63 eV, against a bar of 0.40 and 1.31 for predicting no change", "least_change_taken_as_resolved": "0.65 eV"}, "hole barrier": {"bar": "missed, with an error in a change of substrate of 0.80 eV, against a bar of 0.40 and 1.71 for predicting no change", "least_change_taken_as_resolved": "0.8 eV"}}, "failed": {"a barrier's change between two metals on one substrate": "an error of 0.44 eV, against a bar of 0.40 and 0.38 for predicting no change", "work of separation": "an error in a change of 1.04 J/m², against a bar of 0.45 and 0.54 for predicting no change"}}, "known_limit": "Against measurements of liquid metals on crystals with a gap, this method's works of separation did worse than predicting no change. They are those of ideal, clean faces, and can be many times the measured ones, above all on diamond, SiC and nitrides. Our DFT code often warns that a k-mesh, which is shifted off Γ, lacks the crystal's symmetry. For 107 bulk crystals with that warning, the HSE06 gaps were within 0.1 eV of VASP's. Its effect on the slabs is untested.", "warnings": ["Nothing tests how far the two crystals would react in time, or whether this interface could be grown. Other faces, endings or oxygen contents can give very different values."], "caution": "Some of these results are doubtful; see the notes after them.", "substrate": {"formula": "HgCdO2", "space_group": "C2/m", "lattice_lengths_A": [6.019, 3.463, 6.466], "face": "(100)", "cells_in_the_ending": 1, "outer_planes_before_relaxing": "O, HgCd at 0.7 Å, O at 1.4 Å, O at 2.9 Å", "on_the_relaxed_bare_face": "each element's outermost atom lies at a depth of 0.0 Å for O, 0.5 Å for Hg and 0.6 Å for Cd", "hse06_gap_eV": 1.85, "r2scan_rvv10_gap_without_spin_orbit_coupling_eV": 0.79, "spin_orbit_coupling_included": true, "bare_ionisation_energy_eV": 6.46, "bare_electron_affinity_eV": 4.61}, "film": {"formula": "TaRu", "space_group": "P4/mmm", "lattice_lengths_A": [3.042, 3.042, 3.378], "face": "(110)", "cells_in_the_ending": 1, "outer_planes_before_relaxing": "TaRu, TaRu at 2.2 Å", "on_the_relaxed_bare_face": "each element's outermost atom lies at a depth of 0.0 Å for Ta and 0.1 Å for Ru", "note": "The lattice lengths are the unstrained crystal's, and the bare levels the strained film's.", "bare_work_function_eV": 4.71}, "fit": "3 cells of TaRu(110) on 2 of HgCdO₂(100), with [001] along [010], in 44.8 Å² and 100 atoms; the film is strained by +2.5% and +0.2% in the plane and −2.2% along its normal", "values": {"electron_barrier_eV": 0.15, "hole_barrier_eV": 1.7, "work_of_separation_J_per_m2": 3.59, "shortest_distance_across_A": 2.02, "interface_dipole_eV": -0.05}, "standard_errors": {"electron_barrier_eV": 0.2, "hole_barrier_eV": 0.2, "interface_dipole_eV": 0.2}, "definitions": {"electron_barrier_eV": "The substrate's conduction edge less the Fermi level.", "hole_barrier_eV": "The Fermi level less the substrate's valence edge.", "work_of_separation_J_per_m2": "The energy to part the interface into two relaxed slabs, with the film still strained.", "shortest_distance_across_A": "The shortest distance between an atom of the substrate and one of the film.", "interface_dipole_eV": "How far joining raises the film's levels against the substrate's, from where a common vacuum level puts them.", "standard_errors": "Rough allowances for tied endings, a field in a slab, charge in r²SCAN's bands or a semimetal's gap on the k-mesh. They aren't statistical, and leave out the method's own error."}, "search": ["the learned potential PET-MAD, with D3's dispersion, relaxed 32 placings, and has a work of separation of 3.57 J/m² for this one", "HgCdO₂ ends, before relaxing and in one cell of its face, in O, HgCd at 0.7 Å, O at 1.4 Å, O at 2.9 Å", "TaRu ends, before relaxing and in one cell of its face, in TaRu, TaRu at 2.2 Å"], "other_endings": [], "bonding": "shortest distance across 2.02 Å (Ta–O, the film's atom first); contacts within 1.17 times their covalent radii and 0.7 Å of both atoms' shortest: Ta–O 8.9 per nm² at 2.02–2.07 Å, Ru–O 4.5 per nm² at 2.11–2.12 Å, Ru–Hg 4.5 per nm² at 2.98–3.06 Å, Ta–Hg 4.5 per nm² at 3.07–3.15 Å", "structure": {"cell_A": [[3.463, 0.0, 0.0], [0.0, 12.932, 0.0], [0.0, 0.0, 48.0]], "symbols": "O Hg Cd O O Hg Cd O O Hg Cd O O Hg Cd O O Hg Cd O O Hg Cd O O Hg Cd O O Hg Cd O O Hg Cd O O Hg Cd O O Hg Cd O O Hg Cd O O Hg Cd O O Hg Cd O O Hg Cd O O Hg Cd O Ta Ru Ta Ru Ta Ru Ta Ru Ta Ru Ta Ru Ta Ru Ta Ru Ta Ru Ta Ru Ta Ru Ta Ru Ta Ru Ta Ru Ta Ru Ta Ru Ta Ru Ta Ru", "substrate_atoms": 64, "positions_from_the_learned_potential_A": [[1.73, 3.6, 6.82], [1.73, 5.49, 7.34], [3.46, 2.37, 7.45], [1.73, 0.92, 7.89], [0.0, 2.71, 9.69], [0.0, 4.57, 10.31], [1.73, 1.33, 10.23], [3.46, 6.44, 10.9], [1.73, 1.89, 12.47], [1.73, 3.76, 13.16], [0.0, 0.53, 13.16], [1.73, 5.63, 13.84], [0.0, 1.14, 15.38], [0.0, 3.01, 16.07], [1.73, 6.24, 16.07], [0.0, 4.88, 16.75], [1.73, 0.39, 18.3], [1.73, 2.26, 18.98], [0.0, 5.49, 18.98], [1.73, 4.12, 19.67], [0.0, 6.1, 21.21], [0.0, 1.5, 21.9], [1.73, 4.74, 21.9], [0.0, 3.37, 22.58], [1.61, 5.17, 24.14], [1.7, 0.7, 25.04], [3.33, 3.87, 24.8], [1.57, 2.56, 25.71], [3.29, 4.85, 26.95], [0.5, 12.47, 28.27], [1.54, 3.74, 27.59], [2.27, 2.27, 29.31], [1.73, 10.07, 6.82], [1.73, 11.95, 7.34], [3.46, 8.83, 7.45], [1.73, 7.39, 7.89], [0.0, 9.18, 9.69], [0.0, 11.04, 10.31], [1.73, 7.8, 10.23], [3.46, 12.91, 10.9], [1.73, 8.35, 12.47], [1.73, 10.22, 13.16], [0.0, 6.99, 13.16], [1.73, 12.09, 13.84], [0.0, 7.6, 15.38], [0.0, 9.47, 16.07], [1.73, 12.71, 16.07], [0.0, 11.34, 16.75], [1.73, 6.85, 18.3], [1.73, 8.72, 18.98], [0.0, 11.95, 18.98], [1.73, 10.59, 19.67], [0.0, 12.57, 21.21], [0.0, 7.97, 21.9], [1.73, 11.2, 21.9], [0.0, 9.84, 22.58], [1.86, 11.84, 24.22], [1.74, 7.04, 24.69], [0.14, 10.46, 24.75], [1.87, 8.95, 25.17], [0.26, 10.63, 27.1], [2.47, 6.61, 28.14], [1.98, 9.31, 27.28], [2.17, 9.73, 29.53], [0.45, 3.74, 41.18], [2.19, 1.58, 41.02], [0.45, 5.89, 39.08], [2.17, 3.73, 38.96], [0.44, 3.73, 36.91], [2.18, 5.89, 36.88], [0.46, 5.88, 34.78], [2.18, 3.73, 34.81], [0.46, 3.69, 32.62], [2.2, 5.89, 32.73], [0.57, 5.86, 30.53], [2.2, 3.88, 30.68], [0.45, 12.36, 41.18], [2.19, 10.2, 41.02], [0.45, 1.58, 39.08], [2.17, 12.35, 38.96], [0.44, 12.35, 36.91], [2.18, 1.58, 36.88], [0.45, 1.58, 34.78], [2.16, 12.36, 34.79], [0.39, 12.38, 32.58], [2.17, 1.61, 32.66], [0.55, 1.66, 30.22], [2.07, 12.39, 30.78], [0.45, 8.05, 41.18], [2.19, 5.89, 41.02], [0.45, 10.2, 39.08], [2.17, 8.04, 38.96], [0.44, 8.04, 36.91], [2.18, 10.2, 36.88], [0.44, 10.21, 34.79], [2.17, 8.04, 34.81], [0.44, 8.06, 32.63], [2.16, 10.18, 32.72], [0.45, 10.16, 30.44], [2.16, 7.94, 30.69]], "relaxed_positions_A": [[1.73, 3.6, 6.82], [1.73, 5.49, 7.34], [3.46, 2.37, 7.45], [1.73, 0.92, 7.89], [0.0, 2.71, 9.69], [0.0, 4.57, 10.31], [1.73, 1.33, 10.23], [3.46, 6.44, 10.9], [1.73, 1.89, 12.47], [1.73, 3.76, 13.16], [0.0, 0.53, 13.16], [1.73, 5.63, 13.84], [0.0, 1.14, 15.38], [0.0, 3.01, 16.07], [1.73, 6.24, 16.07], [0.0, 4.88, 16.75], [1.73, 0.39, 18.3], [1.73, 2.26, 18.98], [0.0, 5.49, 18.98], [1.73, 4.12, 19.67], [0.0, 6.1, 21.21], [0.0, 1.5, 21.9], [1.73, 4.74, 21.9], [0.0, 3.37, 22.58], [1.68, 5.22, 24.12], [1.74, 0.73, 24.98], [3.41, 3.92, 24.82], [1.66, 2.59, 25.65], [3.41, 4.81, 27.0], [0.35, 12.51, 28.36], [1.66, 3.69, 27.6], [2.14, 2.26, 29.35], [1.73, 10.07, 6.82], [1.73, 11.95, 7.34], [3.46, 8.83, 7.45], [1.73, 7.39, 7.89], [0.0, 9.18, 9.69], [0.0, 11.04, 10.31], [1.73, 7.8, 10.23], [3.46, 12.91, 10.9], [1.73, 8.35, 12.47], [1.73, 10.22, 13.16], [0.0, 6.99, 13.16], [1.73, 12.09, 13.84], [0.0, 7.6, 15.38], [0.0, 9.47, 16.07], [1.73, 12.71, 16.07], [0.0, 11.34, 16.75], [1.73, 6.85, 18.3], [1.73, 8.72, 18.98], [0.0, 11.95, 18.98], [1.73, 10.59, 19.67], [0.0, 12.57, 21.21], [0.0, 7.97, 21.9], [1.73, 11.2, 21.9], [0.0, 9.84, 22.58], [1.83, 11.86, 24.16], [1.76, 7.1, 24.69], [0.1, 10.5, 24.75], [1.82, 9.02, 25.15], [0.2, 10.75, 27.08], [2.32, 6.7, 27.98], [1.92, 9.43, 27.28], [2.27, 9.57, 29.57], [0.43, 3.73, 41.25], [2.17, 1.57, 41.09], [0.43, 5.89, 39.15], [2.15, 3.73, 39.03], [0.43, 3.73, 36.98], [2.16, 5.89, 36.95], [0.44, 5.88, 34.82], [2.16, 3.73, 34.85], [0.43, 3.72, 32.65], [2.17, 5.86, 32.76], [0.52, 5.88, 30.42], [2.15, 3.88, 30.71], [0.43, 12.36, 41.25], [2.17, 10.2, 41.09], [0.43, 1.58, 39.15], [2.15, 12.35, 39.03], [0.43, 12.35, 36.98], [2.16, 1.58, 36.95], [0.42, 1.58, 34.85], [2.14, 12.36, 34.84], [0.36, 12.37, 32.65], [2.17, 1.63, 32.72], [0.42, 1.66, 30.3], [2.02, 12.4, 30.83], [0.43, 8.04, 41.25], [2.17, 5.88, 41.09], [0.43, 10.2, 39.15], [2.15, 8.04, 39.03], [0.43, 8.04, 36.98], [2.16, 10.2, 36.95], [0.43, 10.2, 34.86], [2.16, 8.04, 34.86], [0.44, 8.05, 32.69], [2.14, 10.19, 32.75], [0.55, 10.12, 30.47], [2.2, 7.84, 30.79]], "largest_force_eV_per_A": 0.057}, "notes_on_the_results": {"warnings": ["The Fermi level has reached r²SCAN's own conduction band, whose carriers hold it back, so the barriers are less sure. The edges are read just behind the relaxed atoms.", "The joined cell has rearranged, moving an atom of O in HgCdO₂ by 2.1 Å, and another search could end elsewhere.", "The crystals have begun to react or mix, and the values include that. These atoms have lost at least half of their shortest bonds to their own crystal, and are bonded to the other: 1 Hg of HgCdO₂ (from O to Ta), 2 O of HgCdO₂ (from Hg to Ta) and 1 Hg of HgCdO₂ (from O to Ru)."]}, "run_times": ["structure search with the learned potential PET-MAD and D3 (100 atoms): 337 s on 16 vCPUs (AMD EPYC).", "r²SCAN+rVV10 potentials and edges of a bulk crystal in our DFT code (4 atoms): 4 s on 16 vCPUs (AMD EPYC).", "HSE06 band edges of a bulk crystal in our DFT code (4 atoms): 6 s on 16 vCPUs (AMD EPYC).", "r²SCAN+rVV10 relaxation of a slab in our DFT code, 3 runs (36 to 100 atoms): 89 to 759 s each on 16 vCPUs (AMD EPYC).", "r²SCAN+rVV10 single point of a slab in our DFT code (100 atoms): 243 s on 60 vCPUs (Intel Xeon).", "r²SCAN+rVV10 single point of a slab in our DFT code, 2 runs (36 to 64 atoms): 105 to 134 s each on 16 vCPUs (Intel Xeon)."]}